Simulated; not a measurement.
{"series": "Competing phases: rock-salt MgO with n times 1 Sr for Mg, with its cations in a quasi-random order, stress-free", "what_changes": "the share", "about": "These values are gathered from the members' own records, and the series may have further members that aren't given here. A pair of members is compared in the methods that have both. The methods disagree on it if two put it in opposite orders, each by more than any stated margin, and it's otherwise too close to tell if one is within that margin. Signs are counted likewise. A percentage is null where the mean size is within the margin. Agreement between methods doesn't show that they're right.", "quantities": [{"quantity": "its energy over the compounds into which it could split, in meV per formula unit", "methods_and_checks": ["DFT in VASP at 0 K, in small ordered cells, from structures that the learned potential PET-MAD proposed. Each functional has its own relaxations, but for HSE06, which is on the r²SCAN+rVV10 structures. For such cells it has no check against measurements. A doped cell is one arrangement in one shape of cell, either of which can decide the sign of a change."], "members": [{"member": "n = 1 in 16 formula units, Mg₁₅SrO₁₆", "r²SCAN+rVV10": 164.7, "PBEsol": 138.9, "LDA": 148.1, "HSE06": 157.7}, {"member": "n = 2 in 16 formula units, Mg₁₄Sr₂O₁₆", "r²SCAN+rVV10": 268.7, "PBEsol": 227.2, "LDA": 241.1, "HSE06": 258.6}, {"member": "n = 4 in 16 formula units, Mg₁₂Sr₄O₁₆", "r²SCAN+rVV10": 431.6, "PBEsol": 368.4, "LDA": 389.2, "HSE06": 417.4}, {"member": "n = 8 in 16 formula units, Mg₈Sr₈O₁₆", "note": "As the cell repeats, its added Sr atoms form an endless network of sites under 4 Å apart.", "r²SCAN+rVV10": 428.5, "PBEsol": 373.2, "LDA": 399.1, "HSE06": 395.5}], "agreement": {"margin": 1.5, "all methods": {"on_each_member's_sign": {"agree": 4, "disagree": 0}, "on_each_pair's_order": {"agree": 5, "disagree": 1}}, "PBEsol against r²SCAN+rVV10": {"on_each_member's_sign": {"agree": 4, "disagree": 0}, "on_each_pair's_order": {"agree": 5, "disagree": 1}, "mean_difference": -46.5, "mean_absolute_difference_as_percent_of_the_mean_size": 14.4, "mean_absolute_difference_in_changes_between_members_as_percent_of_their_mean_size": 13.1}, "LDA against r²SCAN+rVV10": {"on_each_member's_sign": {"agree": 4, "disagree": 0}, "on_each_pair's_order": {"agree": 5, "disagree": 1}, "mean_difference": -29.0, "mean_absolute_difference_as_percent_of_the_mean_size": 9.0, "mean_absolute_difference_in_changes_between_members_as_percent_of_their_mean_size": 8.2}, "HSE06 against r²SCAN+rVV10": {"on_each_member's_sign": {"agree": 4, "disagree": 0}, "on_each_pair's_order": {"agree": 6, "disagree": 0}, "mean_difference": -16.1, "mean_absolute_difference_as_percent_of_the_mean_size": 5.0, "mean_absolute_difference_in_changes_between_members_as_percent_of_their_mean_size": 8.5}}}]}